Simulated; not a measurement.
{"formula": "FrHCl2", "space_group": "Immm", "property": "orbital make-up of the electronic states", "method": {"name": "r²SCAN+rVV10, with Löwdin's projections of the states", "program": "our DFT code", "known_error": "In our tests on 61 crystals, our DFT code and VASP agreed within 0.05 eV on a centre and 1 point on a share nine times in ten, but another choice of orbitals often changes a share by 10 to 60% of itself, and typically moves a centre by 0.1 eV, or by 0.3 for an early metal's d and 0.7 for a metal's p."}, "notes": ["Our DFT code projects the states on free atoms' orbitals, made orthogonal by Löwdin's method, and our own script averages over energy, so counts and shares are approximate.", "A shell's centre is the mean energy of the middle 80% of its filled states, over all its element's atoms, and its marks are the means around their 10% and 90% points. Its count includes its share of the bonds, so a formally empty shell has one too.", "Energies are from the valence-band top, and states are counted down to −12 eV, or −17 for Cl 3p. A shell may have gaps between its marks, so its centre is a mean and needn't be a level. Weight in a distant band can pull a mark far out, and the centre too.", "The shares of the highest filled and the lowest empty state are means over any states that are degenerate with them. Those within 0.3 eV can differ, since a flatter band nearby can outweigh that state.", "The values leave out spin–orbit coupling.", "The remaining notes are on the crystal's structure and ground state.", "Nearly all the compounds of Fr from which the hull is built are copies of like elements' compounds, so a missing competing phase is likelier than usual.", "The gap of a halide in r²SCAN+rVV10 is typically 25 to 35% too narrow, by our tests."], "caution": "Some of these results are doubtful; see the notes after them.", "values": {"filled_shells": {"H 1s": {"electrons_per_atom": 0.5, "centre_eV": -4.39, "lower_mark_eV": -5.0, "upper_mark_eV": -3.9}, "Cl 3p": {"electrons_per_atom": 5.6, "centre_eV": -0.68, "lower_mark_eV": -3.5, "upper_mark_eV": -0.2}}, "shares_within_0.3_eV_of_the_valence_band_top_percent": {"Cl 3p": 97, "the rest": 3}, "shares_within_0.3_eV_of_the_conduction_band_bottom_percent": {"Cl 3p": 1, "H 1s": 1, "the rest": 98}, "shares_of_the_highest_filled_state_percent": {"Cl 3p": 99, "the rest": 1}, "shares_of_the_lowest_empty_state_percent": {"H 1s": 1, "the rest": 99}}, "structure": {"cell": {"a": 6.035, "b": 6.609, "c": 6.938}, "sites": [["Fr", "2a", 0, 0, 0], ["H", "2d", 0.5, 0, 0.5], ["Cl", "4j", 0.5, 0, 0.2761]], "relaxed_in": "r²SCAN+rVV10", "starting_structure": "a guess, made by putting other elements into another crystal's structure, with its cell estimated from like compounds, by learned potentials and a fit to DFT's volumes"}, "ground_state": {"method": "r²SCAN+rVV10", "program": "our DFT code", "energy_above_hull_meV_per_atom": 21, "magnetic_order": "none"}, "notes_on_the_results": {"notes": ["The rest of the states lies in shells that aren't named, such as most elements' outer s, or in no orbital, as between the atoms. At the conduction-band bottom it is so large that the named shells are a poor description. Most metals' empty p shells aren't projected on, so their neighbours' counts and shares take in part of that weight."]}, "run_times": {"this_property": ["Our DFT code, r²SCAN+rVV10 single point with density of states (4 atoms, 6×6×6 k-mesh, 13×13×13 k-mesh for the density of states): 15 s on 16 vCPUs (Intel Xeon)."]}}